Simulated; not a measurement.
{"material": "P-3m1 Rb₂PtC₂(10-10) on P-3m1 BaMg₂P₂(0001)", "family": "junctions of semiconductors and insulators", "design": {"substrate": "BaMg2P2", "film": "Rb2PtC2", "fit": 1}, "method": "One abrupt interface between two stoichiometric slabs in vacuum, at 0 K, with the film strained to the substrate. Indices are on the axes of each space group's standard setting. Each crystal was relaxed beforehand in r²SCAN+rVV10 in VASP. The learned potential PET-MAD ranked its faces and endings, and with D3 chose the arrangement, and but for magnetic metals and some other magnets set the film's thinning and inner displacements and each slab's far face, which DFT holds as they are. r²SCAN+rVV10 in our DFT code (PAW, 480 eV, dipole correction) relaxed up to 6 Å on each side of the interface, and the same atoms of each slab alone, for up to three pairs of endings. The values are those of the pair with the highest work of separation less the cost of its two cuts, which is the potential's less what the bare slabs gain in DFT. Band edges are those of the unstrained bulk crystals in HSE06, plus any spin–orbit shift from r²SCAN in VASP, lined up by the atoms' potentials in each slab's middle, and followed to the interface along any field there.", "check_against_measurements": {"summary": "The valence offsets were compared with published measurements on 103 pairs, whatever face was measured, and the conduction offsets on 40, many of them derived from measured gaps. They were 0.91 and 0.93 eV off (root mean square). Half of the valence offsets were within 0.38 eV, but 19 missed by over 1 eV, and the worst by 3.9 eV. Sorted afterwards, those with a face that is said to be made neutral by a partly filled plane, or with a warning of a field, did no better than predicting no change, and those with a gap of over 6 eV were about 1.2 eV off. The work and the dipole are unchecked. About a fifth of the library was added after this comparison: most of its magnets, ordered alloys and semimetals, every crystal of over 24 atoms, and those with Pr, Nd or a noble gas.", "properties": {"valence offset": {"bar": "missed, with a mean error in a change of 0.92 eV, against a bar of 0.35 and 1.76 for predicting no change", "least_change_taken_as_resolved": "0.95 eV"}, "conduction offset": {"bar": "missed, with a mean error in a change of 0.70 eV, against a bar of 0.35 and 1.42 for predicting no change", "least_change_taken_as_resolved": "0.95 eV"}}}, "warnings": ["Nothing tests how far the two crystals would react in time, or whether this interface could be grown. Other faces, endings or oxygen contents can give very different values."], "substrate": {"formula": "BaMg2P2", "space_group": "P-3m1", "lattice_lengths_A": [4.35, 4.35, 7.578], "face": "(0001)", "cells_in_the_ending": 1, "outer_planes_before_relaxing": "Mg, P at 0.8 Å, Ba at 2.9 Å", "on_the_relaxed_bare_face": "each element's outermost atom lies at a depth of 0.0 Å for Mg, 0.6 Å for P and 2.7 Å for Ba", "hse06_gap_eV": 1.76, "r2scan_rvv10_gap_without_spin_orbit_coupling_eV": 1.44, "spin_orbit_coupling_included": true, "bare_ionisation_energy_eV": 4.38, "bare_electron_affinity_eV": 2.63}, "film": {"formula": "Rb2PtC2", "space_group": "P-3m1", "lattice_lengths_A": [5.352, 5.352, 5.191], "face": "(10-10)", "cells_in_the_ending": 1, "outer_planes_before_relaxing": "Rb, PtC₂ at 1.5 Å", "on_the_relaxed_bare_face": "each element's outermost atom lies at a depth of 0.0 Å for Rb, 1.4 Å for C and 1.4 Å for Pt", "note": "The lattice lengths are the unstrained crystal's, and the bare levels the strained film's.", "hse06_gap_eV": 1.49, "r2scan_rvv10_gap_without_spin_orbit_coupling_eV": 1.19, "spin_orbit_coupling_included": true, "bare_ionisation_energy_eV": 1.84, "bare_electron_affinity_eV": 0.36}, "fit": "3 cells of Rb₂PtC₂(10-10) on 5 of BaMg₂P₂(0001), with [1-213] along [1-100], in 81.9 Å² and 150 atoms; the film is strained by +1.6% and −3.2% in the plane and +1.4% along its normal", "values": {"valence_offset_eV": 0.92, "conduction_offset_eV": 0.66, "work_of_separation_J_per_m2": 0.27, "shortest_distance_across_A": 2.95, "interface_dipole_eV": -1.61, "alignment": "staggered (type II), with the lower conduction edge in BaMg₂P₂ and the higher valence edge in Rb₂PtC₂"}, "standard_errors": {}, "definitions": {"valence_offset_eV": "The film's valence edge less the substrate's.", "conduction_offset_eV": "The film's conduction edge less the substrate's.", "work_of_separation_J_per_m2": "The energy to part the interface into two relaxed slabs, with the film still strained.", "shortest_distance_across_A": "The shortest distance between an atom of the substrate and one of the film.", "interface_dipole_eV": "How far joining raises the film's levels against the substrate's, from where a common vacuum level puts them."}, "search": ["the learned potential PET-MAD, with D3's dispersion, relaxed 32 placings, and has a work of separation of 0.30 J/m² for this one", "BaMg₂P₂ ends, before relaxing and in one cell of its face, in Mg, P at 0.8 Å, Ba at 2.9 Å", "Rb₂PtC₂ ends, before relaxing and in one cell of its face, in Rb, PtC₂ at 1.5 Å"], "other_endings": [], "bonding": "shortest distance across 2.95 Å (Pt–Mg, the film's atom first); contacts within 1.17 times their covalent radii and 0.7 Å of both atoms' shortest: Pt–Mg 1.2 per nm² at 2.95 Å, Rb–Mg 7.3 per nm² at 3.18–3.69 Å, Rb–P 4.9 per nm² at 3.49–3.71 Å", "structure": {"cell_A": [[0.0, 7.534, 0.0], [-10.875, -3.767, 0.0], [0.0, 0.0, 60.48]], "symbols": "Mg P Ba P Mg Mg P Ba P Mg Mg P Ba P Mg Mg P Ba P Mg Mg P Ba P Mg Mg P Ba P Mg Mg P Ba P Mg Mg P Ba P Mg Mg P Ba P Mg Mg P Ba P Mg Mg P Ba P Mg Mg P Ba P Mg Mg P Ba P Mg Mg P Ba P Mg Mg P Ba P Mg Rb Pt C C Rb Rb Pt C C Rb Rb Pt C C Rb Rb Pt C C Rb Rb Pt C C Rb Rb Pt C C Rb Rb Pt C C Rb Rb Pt C C Rb Rb Pt C C Rb Rb Pt C C Rb Rb Pt C C Rb Rb Pt C C Rb Rb Pt C C Rb Rb Pt C C Rb Rb Pt C C Rb", "substrate_atoms": 75, "positions_from_the_learned_potential_A": [[-6.53, 1.26, 7.93], [-8.7, 2.51, 8.48], [-8.7, 0.0, 10.66], [-6.52, 1.26, 12.75], [-8.7, 2.51, 13.51], [-6.52, 1.26, 15.36], [-8.7, 2.51, 16.12], [-8.7, 0.0, 18.22], [-6.52, 1.26, 20.33], [-8.7, 2.51, 21.08], [-6.52, 1.26, 22.94], [-8.7, 2.51, 23.7], [-8.78, 0.01, 25.82], [-6.54, 1.22, 27.88], [-8.61, 2.64, 28.5], [-2.18, 1.26, 7.93], [-4.35, 2.51, 8.48], [-4.35, 0.0, 10.66], [-2.17, 1.26, 12.75], [-4.35, 2.51, 13.51], [-2.17, 1.26, 15.36], [-4.35, 2.51, 16.12], [-4.35, 0.0, 18.22], [-2.17, 1.26, 20.33], [-4.35, 2.51, 21.08], [-2.17, 1.26, 22.94], [-4.35, 2.51, 23.7], [-4.33, -0.03, 25.68], [-2.13, 1.26, 28.06], [-4.35, 2.37, 28.24], [-4.36, 5.02, 7.93], [-6.53, -1.26, 8.48], [-6.52, 3.77, 10.66], [-4.35, 5.02, 12.75], [-6.52, -1.26, 13.51], [-4.35, 5.02, 15.36], [-6.52, -1.26, 16.12], [-6.52, 3.77, 18.22], [-4.35, 5.02, 20.33], [-6.52, -1.26, 21.08], [-4.35, 5.02, 22.94], [-6.52, -1.26, 23.7], [-6.55, 3.75, 25.69], [-4.35, 4.93, 27.82], [-6.48, -1.33, 28.26], [-8.71, -2.51, 7.93], [-0.0, 2.51, 8.48], [-10.87, -3.76, 10.66], [-8.7, -2.51, 12.75], [-0.0, 2.51, 13.51], [-8.7, -2.51, 15.36], [-0.0, 2.51, 16.12], [0.0, 0.0, 18.22], [-8.7, -2.51, 20.33], [-0.0, 2.51, 21.08], [-8.7, -2.51, 22.94], [-0.0, 2.51, 23.7], [-0.0, 0.06, 25.86], [-8.74, -2.41, 28.04], [-0.07, 2.74, 29.05], [-0.01, 5.02, 7.93], [-2.18, 6.28, 8.48], [-2.17, 3.77, 10.66], [-0.0, 5.02, 12.75], [-2.17, 6.28, 13.51], [-0.0, 5.02, 15.36], [-2.17, 6.28, 16.12], [-2.17, 3.77, 18.22], [-0.0, 5.02, 20.33], [-2.17, 6.28, 21.08], [-0.0, 5.02, 22.94], [-2.17, 6.28, 23.7], [-2.09, 3.76, 25.8], [-10.86, 1.37, 28.07], [-2.31, 6.27, 28.51], [-6.72, -1.57, 52.55], [-7.24, 2.74, 51.1], [-9.49, -2.45, 51.08], [-8.61, 4.17, 51.06], [-8.14, -0.05, 49.48], [-4.68, 0.15, 48.0], [-5.44, 4.76, 46.43], [-7.64, -0.4, 46.44], [-6.85, -1.38, 46.43], [-9.86, -1.92, 44.84], [-6.44, -1.74, 43.32], [-7.25, 2.88, 41.73], [-9.46, -2.28, 41.74], [-8.66, 4.27, 41.73], [-8.04, -0.04, 40.14], [-4.63, 0.14, 38.62], [-5.44, 4.76, 37.03], [-7.64, -0.4, 37.04], [-6.85, -1.38, 37.03], [-9.75, -2.01, 35.39], [-6.35, -1.66, 33.98], [-7.27, 2.97, 32.56], [-9.47, -2.18, 32.28], [-8.62, 4.43, 32.44], [-7.79, -0.02, 30.98], [-3.09, 2.2, 52.55], [-3.62, -1.02, 51.1], [-5.86, 1.32, 51.08], [-4.99, 0.41, 51.06], [-4.52, 3.72, 49.48], [-1.05, 3.91, 48.0], [-1.81, 1.0, 46.43], [-4.02, 3.37, 46.44], [-3.22, 2.39, 46.43], [-6.23, 1.85, 44.84], [-2.82, 2.02, 43.32], [-3.62, -0.89, 41.73], [-5.83, 1.48, 41.74], [-5.04, 0.51, 41.73], [-4.42, 3.73, 40.14], [-1.01, 3.91, 38.62], [-1.81, 1.0, 37.03], [-4.02, 3.37, 37.04], [-3.22, 2.39, 37.03], [-6.17, 1.84, 35.55], [-2.64, 2.08, 33.91], [-3.57, -0.75, 32.4], [-5.85, 1.56, 32.59], [-4.95, 0.67, 32.51], [-4.39, 3.77, 31.11], [-10.34, 2.2, 52.55], [-10.87, -1.02, 51.1], [-2.24, 5.09, 51.08], [-1.36, 4.17, 51.06], [-0.89, -0.05, 49.48], [-8.3, 3.91, 48.0], [-9.06, 1.0, 46.43], [-0.39, 7.13, 46.44], [-10.47, 2.39, 46.43], [-2.61, 5.61, 44.84], [-10.07, 2.02, 43.32], [-10.87, -0.89, 41.73], [-2.21, 5.25, 41.74], [-1.41, 4.27, 41.73], [-0.79, -0.04, 40.14], [-8.26, 3.91, 38.62], [-9.06, 1.0, 37.03], [-0.39, 7.13, 37.04], [-10.47, 2.39, 37.03], [-2.6, 5.65, 35.44], [-10.04, 1.92, 33.96], [-10.87, -0.79, 31.99], [-2.2, 5.33, 32.3], [-1.37, 4.4, 32.12], [-0.35, 7.24, 30.93]], "relaxed_positions_A": [[-6.53, 1.26, 7.93], [-8.7, 2.51, 8.48], [-8.7, 0.0, 10.66], [-6.52, 1.26, 12.75], [-8.7, 2.51, 13.51], [-6.52, 1.26, 15.36], [-8.7, 2.51, 16.12], [-8.7, 0.0, 18.22], [-6.52, 1.26, 20.33], [-8.7, 2.51, 21.08], [-6.52, 1.26, 22.94], [-8.7, 2.51, 23.7], [-8.78, 0.0, 25.85], [-6.55, 1.21, 27.86], [-8.6, 2.63, 28.54], [-2.18, 1.26, 7.93], [-4.35, 2.51, 8.48], [-4.35, 0.0, 10.66], [-2.17, 1.26, 12.75], [-4.35, 2.51, 13.51], [-2.17, 1.26, 15.36], [-4.35, 2.51, 16.12], [-4.35, 0.0, 18.22], [-2.17, 1.26, 20.33], [-4.35, 2.51, 21.08], [-2.17, 1.26, 22.94], [-4.35, 2.51, 23.7], [-4.32, -0.03, 25.71], [-2.14, 1.26, 28.07], [-4.36, 2.35, 28.31], [-4.36, 5.02, 7.93], [-6.53, -1.26, 8.48], [-6.52, 3.77, 10.66], [-4.35, 5.02, 12.75], [-6.52, -1.26, 13.51], [-4.35, 5.02, 15.36], [-6.52, -1.26, 16.12], [-6.52, 3.77, 18.22], [-4.35, 5.02, 20.33], [-6.52, -1.26, 21.08], [-4.35, 5.02, 22.94], [-6.52, -1.26, 23.7], [-6.56, 3.75, 25.71], [-4.35, 4.92, 27.84], [-6.46, -1.34, 28.3], [-8.71, -2.51, 7.93], [-0.0, 2.51, 8.48], [-10.87, -3.76, 10.66], [-8.7, -2.51, 12.75], [0.0, 2.51, 13.51], [-8.7, -2.51, 15.36], [0.0, 2.51, 16.12], [0.0, 0.0, 18.22], [-8.7, -2.51, 20.33], [0.0, 2.51, 21.08], [-8.7, -2.51, 22.94], [0.0, 2.51, 23.7], [-0.0, 0.06, 25.9], [-8.73, -2.42, 28.04], [-0.08, 2.75, 29.09], [-0.01, 5.02, 7.93], [-2.18, 6.28, 8.48], [-2.17, 3.77, 10.66], [0.0, 5.02, 12.75], [-2.17, 6.28, 13.51], [0.0, 5.02, 15.36], [-2.17, 6.28, 16.12], [-2.17, 3.77, 18.22], [0.0, 5.02, 20.33], [-2.17, 6.28, 21.08], [0.0, 5.02, 22.94], [-2.17, 6.28, 23.7], [-2.09, 3.76, 25.84], [-10.86, 1.37, 28.07], [-2.32, 6.25, 28.58], [-6.72, -1.57, 52.54], [-7.24, 2.74, 51.09], [-9.49, -2.45, 51.08], [-8.61, 4.17, 51.05], [-8.14, -0.05, 49.47], [-4.68, 0.14, 48.0], [-5.43, 4.76, 46.42], [-7.64, -0.4, 46.43], [-6.85, -1.38, 46.42], [-9.86, -1.92, 44.84], [-6.44, -1.74, 43.31], [-7.25, 2.88, 41.72], [-9.45, -2.28, 41.73], [-8.66, 4.27, 41.72], [-8.04, -0.04, 40.14], [-4.63, 0.14, 38.61], [-5.43, 4.76, 37.03], [-7.64, -0.4, 37.03], [-6.85, -1.38, 37.02], [-9.76, -2.0, 35.41], [-6.37, -1.64, 33.97], [-7.28, 2.98, 32.52], [-9.48, -2.18, 32.29], [-8.63, 4.43, 32.43], [-7.83, -0.02, 30.98], [-3.09, 2.2, 52.54], [-3.61, -1.02, 51.09], [-5.86, 1.32, 51.08], [-4.98, 0.4, 51.05], [-4.52, 3.72, 49.47], [-1.05, 3.91, 48.0], [-1.81, 1.0, 46.42], [-4.02, 3.37, 46.43], [-3.22, 2.39, 46.42], [-6.23, 1.85, 44.84], [-2.82, 2.02, 43.31], [-3.62, -0.89, 41.72], [-5.83, 1.48, 41.73], [-5.03, 0.51, 41.72], [-4.42, 3.73, 40.14], [-1.0, 3.91, 38.61], [-1.81, 1.0, 37.03], [-4.02, 3.37, 37.03], [-3.22, 2.39, 37.02], [-6.17, 1.84, 35.52], [-2.66, 2.08, 33.88], [-3.57, -0.73, 32.35], [-5.87, 1.57, 32.53], [-4.97, 0.68, 32.45], [-4.41, 3.81, 31.14], [-10.34, 2.2, 52.54], [-10.86, -1.02, 51.09], [-2.24, 5.09, 51.08], [-1.36, 4.17, 51.05], [-0.89, -0.05, 49.47], [-8.3, 3.91, 48.0], [-9.06, 1.0, 46.42], [-0.39, 7.13, 46.43], [-10.47, 2.39, 46.42], [-2.61, 5.61, 44.84], [-10.07, 2.02, 43.31], [-10.87, -0.89, 41.72], [-2.2, 5.25, 41.73], [-1.41, 4.27, 41.72], [-0.79, -0.04, 40.14], [-8.25, 3.91, 38.61], [-9.06, 1.0, 37.03], [-0.39, 7.13, 37.03], [-10.47, 2.39, 37.02], [-2.6, 5.65, 35.41], [-10.04, 1.96, 33.95], [-10.87, -0.78, 32.03], [-2.2, 5.36, 32.25], [-1.37, 4.42, 32.09], [-0.33, 7.26, 30.92]], "largest_force_eV_per_A": 0.061}, "run_times": ["structure search with the learned potential PET-MAD and D3 (150 atoms): 219 s on 16 vCPUs (AMD EPYC).", "r²SCAN+rVV10 potentials and edges of a bulk crystal in our DFT code, 2 runs (5 atoms): 4 s each on 16 vCPUs (AMD EPYC).", "HSE06 band edges of a bulk crystal in our DFT code, 2 runs (5 atoms): 6 to 8 s each on 16 vCPUs (AMD EPYC).", "r²SCAN+rVV10 relaxation of a slab in our DFT code, 3 runs (75 to 150 atoms): 42 to 417 s each on 16 vCPUs (AMD EPYC).", "r²SCAN+rVV10 single point of a slab in our DFT code, 3 runs (75 to 150 atoms): 44 to 222 s each on 16 vCPUs (AMD EPYC)."]}